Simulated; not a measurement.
{"property": "how strain changes a point defect's energies", "host": "SiGe ordered as zinc blende", "formula": "SiGe", "defect": "a vacancy of Ge paired with an interstitial F", "symbol": "v_Ge–F_i", "method": "Plane-wave PAW DFT, in a supercell of 256 sites with one k-point away from Γ, Gaussian smearing of 0.01 eV and no symmetry, at 0 K and without vibrations, dispersion or spin–orbit coupling. Each charge starts from its own lowest site, structure and spin, which a search of many sites, rebonded shapes and random moves had found in r²SCAN and HSE06, without strain and with an older build. Other low shapes or spins were tried again here, and any that came lower was taken. HSE06 relaxed the atoms to 0.005 eV/Å without strain, and to 0.01 at each strain of the series. DD-r²SCAN and r²SCAN each moved the atoms again, without strain. Each method has its own lattice and elastic constants, and its cutoff's middle is 510 eV in HSE06, 570 eV in DD-r²SCAN and 570 eV in r²SCAN. DD-r²SCAN is a dielectric-dependent global hybrid on r²SCAN, whose 7.7% of exact exchange is the inverse of r²SCAN's optical permittivity. G₀W₀ gives only the slope of the host's gap, on r²SCAN's orbitals and lattice and among 6×6×6 k-points. Each relaxed cell was searched for lower electronic states, with an open shell's net spin held. A strained one starts from the unstrained structure and magnetic order, so another form may come lower under strain. Dipoles come from the stress less the perfect supercell's, averaged over the defect's own symmetry. Charged formation energies have Kumagai and Oba's correction, with r²SCAN's static permittivity and its slope in the strain. Their dipoles take the band edge's own slope, in place of the program's estimated offset.", "known_error": "Against measurements, and as a share of their mean size, HSE06 missed the volumes of 12 dopants in Si, Ge, GaAs and diamond by 20% on average, the pressure shifts of 16 levels in Si, Ge, GaAs and InP by 19%, and the traceless dipoles of 6 defects in Si and diamond by 26%, with every clear sign right. Most of those levels' shifts are largely the band's own. No other host was checked, and so no oxide or nitride.", "definitions": "Strain and stress are positive in tension. The conventional cell's a lies along x and its b in the plane of x and y, and tensors are listed as xx, yy, zz, yz, xz and xy. The elastic dipole is minus the formation energy's slope in the strain, with the atoms' chemical potentials fixed. The relaxation volume is that energy's slope in the pressure, where 1 Å³ is 6.24 meV/GPa. It's the crystal's change of volume at a fixed number of sites. An atom's listed neighbours are only its nearest, and may leave out bonds that are over about a tenth longer. So these volumes and the series leave out the new site that a vacancy's atom may take elsewhere, which its formation volume and enthalpy would include. A charged defect's values depend on where its electrons go, and have the Fermi level tied to the valence band's top unless they name the conduction band. Where a strain splits either edge, dipoles and slopes take its mean, while the series takes the highest valence state and the lowest conduction one. Under biaxial strain the crystal is a film on the named plane with a free face, and under uniaxial stress a bar along the named direction with free sides, both by linear elasticity. Slopes are for the printed orientation under each equivalent plane or direction. The series takes at each sign the one that lowers the energy most, as if the defect could turn. Each charge is oriented and turned by itself, so the difference of two charges' printed slopes needn't be a level's.", "notes": ["At the charge -1: Another spin lay close in the search, so the spin is uncertain.", "By the search it can also take the charge +1, at which it wasn't strained.", "At a biaxial strain of -2% in HSE06, the charge -1 may have changed its form, as an atom moved 0.35 Å.", "At a biaxial strain of -2% in HSE06, the charge -2 may have changed its form, as an atom moved 0.31 Å.", "At a biaxial strain of +2% in HSE06, the charge -2 may have changed its form, as an atom moved 0.34 Å."], "host_crystal": {"space_group": "F-43m", "a_b_c_Å": {"HSE06": [5.551, 5.551, 5.551], "DD-r²SCAN": [5.538, 5.538, 5.538], "r²SCAN": [5.547, 5.547, 5.547]}, "volume_per_atom_Å3": {"HSE06": 21.38, "DD-r²SCAN": 21.24, "r²SCAN": 21.33}, "bulk_modulus_GPa": {"HSE06": 85, "DD-r²SCAN": 87, "r²SCAN": 84}, "elastic_constants_in_HSE06_GPa": {"C11": 150, "C12": 53, "C44": 76}, "band_gap_eV": {"HSE06": 1.1, "DD-r²SCAN": 1.08, "r²SCAN": 0.77}, "gap_under_pressure_meV_per_GPa": {"HSE06": -17.4, "DD-r²SCAN": -16.5, "r²SCAN": -17.6, "G₀W₀": -11.4}, "dipole_to_add_per_unit_charge_for_the_conduction_band_in_HSE06_eV": [-1.5, -1.5, -1.5, 0.0, 0.0, 0.0]}, "states": [{"charge": -1, "net_spin_μB": 2, "structure_in_HSE06": {"point_group_within_0.04_Å": "m", "in_words": "One F lies between the sites, with 1 Si at 1.62 Å. One Si has 1 F at 1.62 Å and 3 Si at 2.34 Å, and lies 0.33 Å from a site of Ge, which in the perfect crystal has 4 neighbours at a mean 2.40 Å. A site of Si, which in the perfect crystal has 4 neighbours at a mean 2.40 Å, is empty, with 3 Ge at 2.23 to 2.27 Å and 1 Si at 2.73 Å from its middle. The largest moments, in μB, are 0.33 on Ge, 0.32 on Ge and 0.30 on Ge.", "nearest_atoms_Å": ["Si -0.83 -0.84 0.84", "F 0.08 0.10 -0.11", "Ge 2.08 2.06 0.47", "Ge 2.10 -0.48 -2.06", "Ge -0.48 2.09 -2.07", "Si 0.71 -2.08 2.09", "Si -2.08 0.70 2.10", "Si -2.08 -2.09 -0.69"]}, "Bader_charges_and_volumes_in_HSE06": "F -0.94 e and 14.5 Å³; Si +0.77 e and 16.3 Å³; the perfect host's Ge -0.29 e and 23.2 Å³; the perfect host's Si +0.29 e and 19.5 Å³", "elastic_dipole_eV": {"HSE06": [-1.2, -1.2, -1.6, -3.7, -3.7, 3.7], "DD-r²SCAN": [-0.9, -0.9, -1.4, -3.4, -3.4, 3.5], "r²SCAN": [-0.9, -1.1, -1.3, -3.4, -3.4, 3.4]}, "relaxation_volume_Å3": {"HSE06": -2.4, "DD-r²SCAN": -2.0, "r²SCAN": -2.1}, "relaxation_volume_with_the_Fermi_level_at_the_conduction_band_Å3": {"HSE06": 0.3, "DD-r²SCAN": 0.6, "r²SCAN": 0.7}, "slopes_of_the_formation_energy": {"meV_per_%_of_biaxial_strain": {"(0 0 1)": {"HSE06": 12, "DD-r²SCAN": 9, "r²SCAN": 10}, "(0 1 0), (1 0 0)": {"HSE06": 19, "DD-r²SCAN": 17, "r²SCAN": 16}}, "meV_per_%_of_strain_under_uniaxial_stress": {"[1 1 0]": {"HSE06": -32, "DD-r²SCAN": -31, "r²SCAN": -30}, "[1 -1 0]": {"HSE06": 44, "DD-r²SCAN": 40, "r²SCAN": 40}, "[1 0 -1], [0 1 -1]": {"HSE06": -29, "DD-r²SCAN": -28, "r²SCAN": -27}, "[0 1 1], [1 0 1]": {"HSE06": 47, "DD-r²SCAN": 43, "r²SCAN": 42}}}}, {"charge": -2, "net_spin_μB": 1, "structure_in_HSE06": {"point_group_within_0.04_Å": "m", "in_words": "One F lies between the sites, with 1 Si at 1.61 Å. One Si has 1 F at 1.61 Å and 3 Si at 2.34 to 2.35 Å, and lies 0.35 Å from a site of Ge, which in the perfect crystal has 4 neighbours at a mean 2.40 Å. A site of Si, which in the perfect crystal has 4 neighbours at a mean 2.40 Å, is empty, with 2 Ge at 2.09 Å, 1 Ge at 2.33 Å and 1 Si at 2.75 Å from its middle. The host's other largest moves are Ge by 0.33 Å and Ge by 0.33 Å. The largest moments, in μB, are 0.38 on Ge.", "nearest_atoms_Å": ["Si -0.79 -0.86 0.86", "F -0.06 0.16 -0.16", "Ge 2.06 -0.43 -1.98", "Ge 2.06 1.98 0.43", "Ge -0.41 2.09 -2.09", "Si -1.99 0.67 2.15", "Si -1.99 -2.15 -0.67", "Si 0.82 -2.08 2.08"]}, "Bader_charges_and_volumes_in_HSE06": "F -0.94 e and 14.0 Å³; Si +0.78 e and 16.3 Å³", "elastic_dipole_eV": {"HSE06": [-2.0, -1.3, -1.3, 0.3, -4.4, 4.4], "DD-r²SCAN": [-1.5, -1.2, -1.2, 0.6, -3.9, 3.9], "r²SCAN": [-1.9, -1.2, -1.2, 0.4, -4.1, 4.1]}, "relaxation_volume_Å3": {"HSE06": -2.9, "DD-r²SCAN": -2.3, "r²SCAN": -2.7}, "relaxation_volume_with_the_Fermi_level_at_the_conduction_band_Å3": {"HSE06": 2.7, "DD-r²SCAN": 3.0, "r²SCAN": 2.9}, "slopes_of_the_formation_energy": {"meV_per_%_of_biaxial_strain": {"(0 0 1), (0 1 0)": {"HSE06": 24, "DD-r²SCAN": 18, "r²SCAN": 22}, "(1 0 0)": {"HSE06": 11, "DD-r²SCAN": 13, "r²SCAN": 11}}, "meV_per_%_of_strain_under_uniaxial_stress": {"[1 1 0], [1 0 -1]": {"HSE06": -34, "DD-r²SCAN": -32, "r²SCAN": -31}, "[1 -1 0], [1 0 1]": {"HSE06": 57, "DD-r²SCAN": 49, "r²SCAN": 53}, "[0 1 1]": {"HSE06": 3, "DD-r²SCAN": 0, "r²SCAN": 1}, "[0 1 -1]": {"HSE06": 8, "DD-r²SCAN": 13, "r²SCAN": 9}}}}], "levels": [{"transition": "(-1/-2)", "notes": ["In r²SCAN it lies outside the gap."], "above_the_valence_band_eV": {"HSE06": 1.04, "DD-r²SCAN": 1.01, "r²SCAN": 0.83}, "growth_of_its_distance_from_the_valence_band_meV_per_GPa": {"HSE06": -3, "DD-r²SCAN": -2, "r²SCAN": -4}, "growth_of_its_distance_from_the_conduction_band_meV_per_GPa": {"HSE06": -15, "DD-r²SCAN": -14, "r²SCAN": -14}}], "agreement_of_the_methods": "Each of the defect's volumes and slopes has 3 methods. Of the 16 that aren't close to zero, they agree on every sign, and their range is a median 15% of the largest size.", "series_in_HSE06": {"hydrostatic_pressure": {"volume_change_%": [-1.5, 0.0, 1.5], "pressure_GPa": [1.32, 0.0, -1.23], "band_gap_eV": [1.074, 1.096, 1.118], "charge_-1": {"change_in_formation_energy_meV": [-27, 0, 13], "mean_distance_from_F_to_its_1_nearest_Si_Å": [1.616, 1.616, 1.616]}, "charge_-2": {"change_in_formation_energy_meV": [-32, 0, 15], "mean_distance_from_F_to_its_1_nearest_Si_Å": [1.611, 1.612, 1.612]}, "(-1/-2)_above_the_valence_band_eV": [1.032, 1.037, 1.039]}, "biaxial_strain_on_(0 0 1)_unless_another_is_named": {"strain_%": [-2.0, -1.0, 0.0, 1.0, 2.0], "stress_GPa": [-3.53, -1.71, 0.0, 1.6, 3.09], "volume_change_per_unit_strain": 1.29, "band_gap_eV": [0.855, 0.978, 1.096, 0.923, 0.756], "rise_of_the_valence_top_beyond_its_mean_slope_meV": [99, 47, 0, 88, 174], "what_spin–orbit_coupling_would_add_to_that_rise_meV": [1, 0, 0, -29, -41], "charge_-1": {"plane": ["(0 1 0)", "(0 1 0)", null, "(0 0 1)", "(0 0 1)"], "change_in_formation_energy_meV": [-262, -104, 0, -100, -230], "mean_distance_from_F_to_its_1_nearest_Si_Å": [1.619, 1.618, 1.616, 1.618, 1.62]}, "charge_-2": {"plane": ["(0 0 1)", "(0 0 1)", null, "(1 0 0)", "(1 0 0)"], "change_in_formation_energy_meV": [-391, -167, 0, -180, -388], "mean_distance_from_F_to_its_1_nearest_Si_Å": [1.608, 1.608, 1.612, 1.609, 1.609]}, "(-1/-2)_above_the_valence_band_eV": [0.908, 0.974, 1.037, 0.957, 0.879], "notes": ["At -2%, +1% and +2%, (-1/-2) lies in the conduction band, so the charge -2 isn't stable in the gap there, though the supercell holds it."]}, "uniaxial_stress_along_[1 1 0]_unless_another_is_named": {"strain_%": [-1.0, 0.0, 1.0], "stress_GPa": [-1.62, 0.0, 1.55], "volume_change_per_unit_strain": 0.62, "band_gap_eV": [0.99, 1.096, 1.006], "rise_of_the_valence_top_beyond_its_mean_slope_meV": [71, 0, 42], "what_spin–orbit_coupling_would_add_to_that_rise_meV": [-25, 0, -8], "charge_-1": {"direction": ["[0 1 1]", null, "[1 1 0]"], "change_in_formation_energy_meV": [-135, 0, -81], "mean_distance_from_F_to_its_1_nearest_Si_Å": [1.617, 1.616, 1.618]}, "charge_-2": {"direction": ["[1 -1 0]", null, "[1 1 0]"], "change_in_formation_energy_meV": [-249, 0, -123], "mean_distance_from_F_to_its_1_nearest_Si_Å": [1.61, 1.612, 1.613]}, "(-1/-2)_above_the_valence_band_eV": [0.923, 1.037, 0.995]}}, "run_times": ["r²SCAN relaxation and search for lower states of the perfect supercell, in the DFT code (256 atoms): 176 s on 32 vCPUs (AMD EPYC).", "r²SCAN relaxation, in the DFT code, 5 runs (256 atoms): 178 to 710 s each on 32 vCPUs (AMD EPYC, Intel Xeon).", "r²SCAN relaxation, in the DFT code (256 atoms): 210 s on 16 vCPUs (AMD EPYC).", "HSE06 relaxation and search for lower states of the perfect supercell, in the DFT code (256 atoms): 78 s on one H200.", "HSE06 relaxation, in the DFT code, 2 runs (256 atoms): 27 to 40 s each on one H200.", "HSE06 relaxation and search for lower states, in the DFT code, 3 runs (256 atoms): 99 to 172 s each on one H200.", "HSE06 relaxations and searches for lower states under strain of the perfect supercell, in the DFT code, 4 runs (256 atoms): 139 to 271 s each on one H200.", "HSE06 relaxations and searches for lower states under strain of the perfect supercell, in the DFT code, 3 runs (256 atoms): 152 to 154 s each on one H100.", "HSE06 relaxations and searches for lower states under strain, in the DFT code, 2 runs (256 atoms): 671 to 720 s each on one H200.", "DD-r²SCAN relaxation and search for lower states of the perfect supercell, in the DFT code (256 atoms): 102 s on one H200.", "DD-r²SCAN relaxation and search for lower states, in the DFT code, 2 runs (256 atoms): 109 to 131 s each on one H200.", "r²SCAN relaxation and search for lower states, in the DFT code, 2 runs (256 atoms): 443 to 558 s each on 32 vCPUs (AMD EPYC)."]}